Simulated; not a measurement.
{"material": "P-6m2 InSe(0001) on Amm2 BaTiO₃(100)", "family": "junctions of semiconductors and insulators", "design": {"substrate": "BaTiO3 Amm2", "film": "InSe P-6m2", "fit": 1}, "method": "One abrupt interface between two stoichiometric slabs in vacuum, at 0 K, with the film strained to the substrate. Indices are on the axes of each space group's standard setting. Each crystal was relaxed beforehand in r²SCAN+rVV10 in VASP. The learned potential PET-MAD ranked its faces and endings, and with D3 chose the arrangement, and but for magnetic metals and some other magnets set the film's thinning and inner displacements and each slab's far face, which DFT holds as they are. r²SCAN+rVV10 in our DFT code (PAW, 480 eV, dipole correction) relaxed up to 6 Å on each side of the interface, and the same atoms of each slab alone, for up to three pairs of endings. The values are those of the pair with the highest work of separation less the cost of its two cuts, which is the potential's less what the bare slabs gain in DFT. Band edges are those of the unstrained bulk crystals in HSE06, plus any spin–orbit shift from r²SCAN in VASP, lined up by the atoms' potentials in each slab's middle, and followed to the interface along any field there.", "check_against_measurements": {"summary": "The valence offsets were compared with published measurements on 103 pairs, whatever face was measured, and the conduction offsets on 40, many of them derived from measured gaps. They were 0.91 and 0.93 eV off (root mean square). Half of the valence offsets were within 0.38 eV, but 19 missed by over 1 eV, and the worst by 3.9 eV. Sorted afterwards, those with a face that is said to be made neutral by a partly filled plane, or with a warning of a field, did no better than predicting no change, and those with a gap of over 6 eV were about 1.2 eV off. The work and the dipole are unchecked. About a fifth of the library was added after this comparison: most of its magnets, ordered alloys and semimetals, every crystal of over 24 atoms, and those with Pr, Nd or a noble gas.", "properties": {"valence offset": {"bar": "missed, with a mean error in a change of 0.92 eV, against a bar of 0.35 and 1.76 for predicting no change", "least_change_taken_as_resolved": "0.95 eV"}, "conduction offset": {"bar": "missed, with a mean error in a change of 0.70 eV, against a bar of 0.35 and 1.42 for predicting no change", "least_change_taken_as_resolved": "0.95 eV"}}}, "warnings": ["Nothing tests how far the two crystals would react in time, or whether this interface could be grown. Other faces, endings or oxygen contents can give very different values."], "substrate": {"formula": "BaTiO3", "space_group": "Amm2", "lattice_lengths_A": [3.972, 5.668, 5.683], "face": "(100)", "cells_in_the_ending": 1, "outer_planes_before_relaxing": "TiO₂, BaO at 2.0 Å", "on_the_relaxed_bare_face": "each element's outermost atom lies at a depth of 0.0 Å for O, 0.1 Å for Ti and 1.9 Å for Ba", "hse06_gap_eV": 3.52, "r2scan_rvv10_gap_without_spin_orbit_coupling_eV": 2.44, "spin_orbit_coupling_included": true, "bare_ionisation_energy_eV": 7.51, "bare_electron_affinity_eV": 3.99}, "film": {"formula": "InSe", "space_group": "P-6m2", "lattice_lengths_A": [4.026, 4.026, 16.891], "face": "(0001)", "cells_in_the_ending": 1, "outer_planes_before_relaxing": "Se, In at 1.3 Å", "on_the_relaxed_bare_face": "each element's outermost atom lies at a depth of 0.0 Å for Se and 1.3 Å for In", "note": "The lattice lengths are the unstrained crystal's, and the bare levels the strained film's.", "hse06_gap_eV": 1.1, "r2scan_rvv10_gap_without_spin_orbit_coupling_eV": 0.79, "spin_orbit_coupling_included": true, "bare_ionisation_energy_eV": 5.62, "bare_electron_affinity_eV": 4.52}, "fit": "6 cells of InSe(0001) on 5 of BaTiO₃(100), with [1-210] along [011], in 80.5 Å² and 221 atoms; the film is strained by −0.3% and −4.1% in the plane and +1.7% along its normal", "values": {"valence_offset_eV": 1.72, "conduction_offset_eV": -0.69, "work_of_separation_J_per_m2": 0.34, "shortest_distance_across_A": 3.04, "interface_dipole_eV": -0.16, "alignment": "straddling (type I), with the lower conduction edge in InSe and the higher valence edge in InSe"}, "standard_errors": {}, "definitions": {"valence_offset_eV": "The film's valence edge less the substrate's.", "conduction_offset_eV": "The film's conduction edge less the substrate's.", "work_of_separation_J_per_m2": "The energy to part the interface into two relaxed slabs, with the film still strained.", "shortest_distance_across_A": "The shortest distance between an atom of the substrate and one of the film.", "interface_dipole_eV": "How far joining raises the film's levels against the substrate's, from where a common vacuum level puts them."}, "search": ["the learned potential PET-MAD, with D3's dispersion, relaxed 32 placings of 2 pairs of endings, and has a work of separation of 0.39 J/m² for this one", "BaTiO₃ ends, before relaxing and in one cell of its face, in TiO₂, BaO at 2.0 Å", "InSe ends, before relaxing and in one cell of its face, in Se, In at 1.3 Å"], "other_endings": ["in the same DFT with BaTiO₃ ending in BaO, TiO₂ at 2.0 Å, which ranks 0.02 J/m² behind: valence offset −0.88 eV, conduction offset −3.29 eV, dipole +0.83 eV and work of separation 0.32 J/m², with a bare ionisation energy of 3.91 eV for BaTiO₃ and Se–O nearest across (its joined cell's furthest atom, of Ba, moved 0.12 Å; less sure, for a field in a slab and charge in r²SCAN's own bands)"], "bonding": "shortest distance across 3.04 Å (Se–Ti, the film's atom first); contacts within 1.17 times their covalent radii and 0.7 Å of both atoms' shortest: Se–Ti 2.5 per nm² at 3.04–3.23 Å", "structure": {"cell_A": [[4.013, 0.0, 0.0], [0.053, 20.067, 0.0], [0.0, 0.0, 67.2]], "symbols": "Ba O Ti O O Ba O Ti O O Ba O Ti O O Ba O Ti O O Ba O Ti O O Ba O Ti O O Ba O Ti O O Ba O Ti O O Ba O Ti O O Ba O Ti O O Ba O Ti O O Ba O Ti O O Ba O Ti O O Ba O Ti O O Ba O Ti O O Ba O Ti O O Ba O Ti O O Ba O Ti O O Ba O Ti O O Ba O Ti O O Ba O Ti O O Ba O Ti O O Ba O Ti O O Ba O Ti O O Ba O Ti O O Se In In Se Se In In Se Se In In Se Se In In Se Se In In Se Se In In Se Se In In Se Se In In Se Se In In Se Se In In Se Se In In Se Se In In Se Se In In Se Se In In Se Se In In Se Se In In Se Se In In Se Se In In Se Se In In Se Se In In Se Se In In Se Se In In Se Se In In Se Se In In Se", "substrate_atoms": 125, "positions_from_the_learned_potential_A": [[0.06, 20.06, 7.67], [2.07, 2.06, 7.62], [1.98, 1.97, 9.51], [2.05, 0.07, 9.53], [0.07, 2.05, 9.53], [0.01, 0.0, 11.56], [2.07, 2.06, 11.55], [1.97, 1.97, 13.52], [2.06, 0.08, 13.52], [0.09, 2.06, 13.52], [0.01, 0.01, 15.51], [2.07, 2.06, 15.51], [1.97, 1.97, 17.5], [2.06, 0.08, 17.5], [0.09, 2.06, 17.5], [0.01, 0.01, 19.48], [2.07, 2.06, 19.48], [1.95, 1.94, 21.45], [2.06, 0.09, 21.46], [0.1, 2.06, 21.45], [0.0, 0.0, 23.53], [2.07, 2.09, 23.4], [1.94, 1.98, 25.29], [2.09, 0.19, 25.41], [0.13, 2.11, 25.33], [0.02, 4.01, 7.67], [2.08, 6.08, 7.62], [1.99, 5.99, 9.51], [2.06, 4.08, 9.53], [0.08, 6.06, 9.53], [0.02, 4.02, 11.56], [2.08, 6.08, 11.55], [1.98, 5.98, 13.52], [2.07, 4.09, 13.52], [0.1, 6.07, 13.52], [0.02, 4.02, 15.51], [2.08, 6.08, 15.51], [1.98, 5.98, 17.5], [2.07, 4.09, 17.5], [0.1, 6.07, 17.5], [0.02, 4.02, 19.48], [2.08, 6.08, 19.48], [1.97, 5.97, 21.46], [2.07, 4.13, 21.46], [0.11, 6.09, 21.47], [0.01, 4.04, 23.5], [2.09, 6.08, 23.47], [1.96, 5.94, 25.39], [2.1, 4.13, 25.44], [0.17, 6.09, 25.48], [0.03, 8.02, 7.67], [2.09, 10.09, 7.62], [2.01, 10.0, 9.51], [2.07, 8.1, 9.53], [0.09, 10.07, 9.53], [0.03, 8.03, 11.56], [2.09, 10.09, 11.55], [1.99, 9.99, 13.52], [2.08, 8.11, 13.52], [0.11, 10.08, 13.52], [0.03, 8.03, 15.51], [2.09, 10.09, 15.51], [1.99, 9.99, 17.5], [2.08, 8.11, 17.5], [0.11, 10.08, 17.5], [0.03, 8.03, 19.48], [2.09, 10.09, 19.48], [1.97, 9.96, 21.45], [2.09, 8.12, 21.46], [0.13, 10.08, 21.45], [0.03, 8.01, 23.55], [2.1, 10.07, 23.42], [1.97, 9.98, 25.31], [2.12, 8.18, 25.46], [0.16, 10.14, 25.39], [0.04, 12.04, 7.67], [2.1, 14.1, 7.62], [2.02, 14.01, 9.51], [2.08, 12.11, 9.53], [0.1, 14.09, 9.53], [0.04, 12.04, 11.56], [2.1, 14.1, 11.55], [2.0, 14.01, 13.52], [2.09, 12.12, 13.52], [0.12, 14.1, 13.52], [0.04, 12.05, 15.51], [2.1, 14.1, 15.51], [2.0, 14.01, 17.5], [2.09, 12.12, 17.5], [0.12, 14.1, 17.5], [0.04, 12.05, 19.48], [2.1, 14.1, 19.48], [1.98, 14.0, 21.45], [2.1, 12.15, 21.46], [0.14, 14.11, 21.46], [0.04, 12.04, 23.49], [2.11, 14.13, 23.45], [1.99, 13.96, 25.33], [2.12, 12.16, 25.35], [0.19, 14.11, 25.45], [0.05, 16.05, 7.67], [2.11, 18.12, 7.62], [2.03, 18.03, 9.51], [2.09, 16.12, 9.53], [0.11, 18.1, 9.53], [0.05, 16.06, 11.56], [2.11, 18.12, 11.55], [2.01, 18.02, 13.52], [2.1, 16.14, 13.52], [0.13, 18.11, 13.52], [0.05, 16.06, 15.51], [2.11, 18.12, 15.51], [2.01, 18.02, 17.5], [2.1, 16.14, 17.5], [0.13, 18.11, 17.5], [0.05, 16.06, 19.48], [2.11, 18.12, 19.48], [1.99, 18.0, 21.46], [2.11, 16.16, 21.47], [0.15, 18.11, 21.47], [0.05, 16.07, 23.55], [2.12, 18.12, 23.47], [2.0, 18.01, 25.38], [2.15, 16.21, 25.48], [0.2, 18.16, 25.48], [2.33, 7.98, 59.58], [2.34, 10.25, 58.27], [2.35, 10.24, 55.48], [2.34, 7.98, 54.17], [0.34, 9.09, 51.0], [2.34, 8.01, 49.68], [2.34, 8.0, 46.9], [0.34, 9.08, 45.58], [2.34, 7.99, 42.41], [2.35, 10.25, 41.1], [2.35, 10.24, 38.31], [2.34, 7.98, 37.0], [0.34, 9.09, 33.83], [2.35, 8.01, 32.52], [2.34, 8.04, 29.74], [0.34, 9.1, 28.43], [0.33, 11.33, 59.58], [0.34, 13.59, 58.27], [0.35, 13.59, 55.48], [0.34, 11.33, 54.17], [2.35, 12.43, 51.0], [0.35, 11.35, 49.68], [0.35, 11.35, 46.9], [2.35, 12.43, 45.58], [0.34, 11.33, 42.41], [0.35, 13.59, 41.1], [0.35, 13.59, 38.31], [0.34, 11.33, 37.0], [2.35, 12.43, 33.83], [0.35, 11.36, 32.52], [0.35, 11.37, 29.74], [2.36, 12.46, 28.45], [2.35, 14.67, 59.58], [2.36, 16.94, 58.27], [2.37, 16.93, 55.48], [2.36, 14.67, 54.17], [0.36, 15.78, 51.0], [2.36, 14.7, 49.68], [2.36, 14.69, 46.9], [0.36, 15.77, 45.58], [2.36, 14.68, 42.41], [2.37, 16.94, 41.1], [2.37, 16.93, 38.31], [2.36, 14.67, 37.0], [0.36, 15.78, 33.83], [2.36, 14.7, 32.52], [2.36, 14.72, 29.75], [0.35, 15.75, 28.41], [0.35, 18.02, 59.58], [0.31, 0.22, 58.27], [0.32, 0.21, 55.48], [0.36, 18.01, 54.17], [2.37, 19.12, 51.0], [0.36, 18.04, 49.68], [0.36, 18.04, 46.9], [2.37, 19.12, 45.58], [0.36, 18.02, 42.41], [0.32, 0.22, 41.1], [0.32, 0.21, 38.31], [0.36, 18.01, 37.0], [2.37, 19.12, 33.83], [0.36, 18.04, 32.51], [0.36, 17.99, 29.73], [2.36, 19.06, 28.42], [2.31, 1.3, 59.58], [2.32, 3.56, 58.27], [2.33, 3.55, 55.48], [2.32, 1.29, 54.17], [0.32, 2.4, 51.0], [2.33, 1.32, 49.68], [2.33, 1.31, 46.9], [0.32, 2.4, 45.58], [2.32, 1.3, 42.41], [2.33, 3.56, 41.1], [2.33, 3.55, 38.31], [2.32, 1.29, 37.0], [0.32, 2.4, 33.83], [2.33, 1.31, 32.52], [2.34, 1.28, 29.73], [0.34, 2.38, 28.42], [0.32, 4.64, 59.58], [0.32, 6.9, 58.27], [0.33, 6.9, 55.48], [0.33, 4.64, 54.17], [2.34, 5.75, 51.0], [0.33, 4.67, 49.68], [0.33, 4.66, 46.9], [2.34, 5.74, 45.58], [0.33, 4.64, 42.41], [0.33, 6.91, 41.1], [0.33, 6.9, 38.31], [0.33, 4.64, 37.0], [2.34, 5.75, 33.83], [0.33, 4.67, 32.51], [0.33, 4.65, 29.69], [2.33, 5.77, 28.4]], "relaxed_positions_A": [[0.06, 20.06, 7.67], [2.07, 2.06, 7.62], [1.98, 1.97, 9.51], [2.05, 0.07, 9.53], [0.07, 2.05, 9.53], [0.01, 0.0, 11.56], [2.07, 2.06, 11.55], [1.97, 1.97, 13.52], [2.06, 0.08, 13.52], [0.09, 2.06, 13.52], [0.01, 0.01, 15.51], [2.07, 2.06, 15.51], [1.97, 1.97, 17.5], [2.06, 0.08, 17.5], [0.09, 2.06, 17.5], [0.01, 0.01, 19.48], [2.07, 2.06, 19.48], [1.95, 1.94, 21.44], [2.06, 0.09, 21.46], [0.1, 2.06, 21.45], [0.01, 0.0, 23.54], [2.08, 2.09, 23.42], [1.94, 1.98, 25.28], [2.09, 0.18, 25.42], [0.13, 2.1, 25.34], [0.02, 4.01, 7.67], [2.08, 6.08, 7.62], [1.99, 5.99, 9.51], [2.06, 4.08, 9.53], [0.08, 6.06, 9.53], [0.02, 4.02, 11.56], [2.08, 6.08, 11.55], [1.98, 5.98, 13.52], [2.07, 4.09, 13.52], [0.1, 6.07, 13.52], [0.02, 4.02, 15.51], [2.08, 6.08, 15.51], [1.98, 5.98, 17.5], [2.07, 4.09, 17.5], [0.1, 6.07, 17.5], [0.02, 4.02, 19.48], [2.08, 6.08, 19.48], [1.97, 5.97, 21.45], [2.07, 4.12, 21.46], [0.11, 6.08, 21.47], [0.02, 4.04, 23.51], [2.09, 6.08, 23.48], [1.96, 5.94, 25.38], [2.1, 4.13, 25.45], [0.17, 6.09, 25.48], [0.03, 8.02, 7.67], [2.09, 10.09, 7.62], [2.01, 10.0, 9.51], [2.07, 8.1, 9.53], [0.09, 10.07, 9.53], [0.03, 8.03, 11.56], [2.09, 10.09, 11.55], [1.99, 9.99, 13.52], [2.08, 8.11, 13.52], [0.11, 10.08, 13.52], [0.03, 8.03, 15.51], [2.09, 10.09, 15.51], [1.99, 9.99, 17.5], [2.08, 8.11, 17.5], [0.11, 10.08, 17.5], [0.03, 8.03, 19.48], [2.09, 10.09, 19.48], [1.98, 9.96, 21.44], [2.09, 8.12, 21.46], [0.12, 10.08, 21.45], [0.03, 8.02, 23.55], [2.1, 10.08, 23.43], [1.97, 9.98, 25.3], [2.12, 8.18, 25.46], [0.16, 10.14, 25.39], [0.04, 12.04, 7.67], [2.1, 14.1, 7.62], [2.02, 14.01, 9.51], [2.08, 12.11, 9.53], [0.1, 14.09, 9.53], [0.04, 12.04, 11.56], [2.1, 14.1, 11.55], [2.0, 14.01, 13.52], [2.09, 12.12, 13.52], [0.12, 14.1, 13.52], [0.04, 12.05, 15.51], [2.1, 14.1, 15.51], [2.0, 14.01, 17.5], [2.09, 12.12, 17.5], [0.12, 14.1, 17.5], [0.04, 12.05, 19.48], [2.1, 14.1, 19.48], [1.99, 14.0, 21.44], [2.09, 12.15, 21.46], [0.14, 14.11, 21.46], [0.04, 12.05, 23.5], [2.11, 14.13, 23.46], [1.99, 13.97, 25.32], [2.12, 12.16, 25.36], [0.18, 14.11, 25.45], [0.05, 16.05, 7.67], [2.11, 18.12, 7.62], [2.03, 18.03, 9.51], [2.09, 16.12, 9.53], [0.11, 18.1, 9.53], [0.05, 16.06, 11.56], [2.11, 18.12, 11.55], [2.01, 18.02, 13.52], [2.1, 16.14, 13.52], [0.13, 18.11, 13.52], [0.05, 16.06, 15.51], [2.11, 18.12, 15.51], [2.01, 18.02, 17.5], [2.1, 16.14, 17.5], [0.13, 18.11, 17.5], [0.05, 16.06, 19.48], [2.11, 18.12, 19.48], [2.0, 18.01, 21.46], [2.11, 16.15, 21.47], [0.15, 18.11, 21.47], [0.05, 16.07, 23.56], [2.12, 18.12, 23.48], [2.0, 18.01, 25.37], [2.15, 16.2, 25.48], [0.2, 18.16, 25.48], [2.33, 7.98, 59.58], [2.34, 10.24, 58.26], [2.35, 10.24, 55.48], [2.34, 7.98, 54.16], [0.34, 9.08, 50.99], [2.34, 8.0, 49.68], [2.34, 8.0, 46.89], [0.34, 9.08, 45.58], [2.34, 7.98, 42.41], [2.35, 10.24, 41.09], [2.35, 10.24, 38.31], [2.34, 7.98, 36.99], [0.34, 9.08, 33.82], [2.35, 8.01, 32.51], [2.34, 8.04, 29.74], [0.34, 9.1, 28.42], [0.33, 11.32, 59.58], [0.34, 13.59, 58.26], [0.35, 13.58, 55.48], [0.34, 11.32, 54.16], [2.35, 12.43, 50.99], [0.35, 11.35, 49.68], [0.35, 11.34, 46.89], [2.35, 12.42, 45.58], [0.34, 11.33, 42.41], [0.35, 13.59, 41.09], [0.35, 13.58, 38.31], [0.34, 11.32, 36.99], [2.35, 12.43, 33.82], [0.35, 11.35, 32.51], [0.35, 11.37, 29.74], [2.36, 12.45, 28.45], [2.35, 14.67, 59.58], [2.36, 16.93, 58.26], [2.37, 16.93, 55.48], [2.36, 14.66, 54.16], [0.36, 15.77, 50.99], [2.36, 14.69, 49.68], [2.36, 14.69, 46.89], [0.36, 15.77, 45.58], [2.36, 14.67, 42.41], [2.37, 16.93, 41.09], [2.37, 16.93, 38.31], [2.36, 14.66, 36.99], [0.36, 15.77, 33.82], [2.36, 14.7, 32.52], [2.35, 14.72, 29.75], [0.34, 15.75, 28.39], [0.35, 18.01, 59.58], [0.31, 0.21, 58.26], [0.32, 0.2, 55.48], [0.36, 18.01, 54.16], [2.37, 19.12, 50.99], [0.36, 18.04, 49.68], [0.36, 18.03, 46.89], [2.37, 19.11, 45.58], [0.36, 18.01, 42.41], [0.32, 0.21, 41.09], [0.32, 0.2, 38.31], [0.36, 18.01, 36.99], [2.37, 19.12, 33.82], [0.36, 18.04, 32.51], [0.36, 17.99, 29.73], [2.36, 19.06, 28.41], [2.31, 1.29, 59.58], [2.32, 3.55, 58.26], [2.33, 3.55, 55.48], [2.32, 1.29, 54.16], [0.32, 2.4, 50.99], [2.33, 1.31, 49.68], [2.33, 1.31, 46.89], [0.32, 2.39, 45.58], [2.32, 1.29, 42.41], [2.33, 3.55, 41.09], [2.33, 3.55, 38.31], [2.32, 1.29, 36.99], [0.32, 2.4, 33.82], [2.33, 1.31, 32.51], [2.34, 1.28, 29.73], [0.34, 2.38, 28.42], [0.32, 4.63, 59.58], [0.32, 6.9, 58.26], [0.33, 6.89, 55.48], [0.33, 4.63, 54.16], [2.34, 5.74, 50.99], [0.33, 4.66, 49.68], [0.33, 4.65, 46.89], [2.34, 5.73, 45.58], [0.33, 4.64, 42.41], [0.33, 6.9, 41.09], [0.33, 6.89, 38.31], [0.33, 4.63, 36.99], [2.34, 5.74, 33.82], [0.33, 4.67, 32.5], [0.33, 4.66, 29.69], [2.33, 5.78, 28.4]], "largest_force_eV_per_A": 0.012}, "run_times": ["structure search with the learned potential PET-MAD and D3 (221 atoms): 444 s on 16 vCPUs (AMD EPYC).", "r²SCAN+rVV10 potentials and edges of a bulk crystal in our DFT code, 2 runs (5 to 8 atoms): 7 to 17 s each on 16 vCPUs (AMD EPYC, Intel Xeon).", "HSE06 band edges of a bulk crystal in our DFT code, 2 runs (5 to 8 atoms): 10 to 19 s each on 16 vCPUs (AMD EPYC, Intel Xeon).", "r²SCAN+rVV10 relaxation of a slab in our DFT code, 5 runs (96 to 221 atoms): 128 to 4,452 s each on 16 vCPUs (AMD EPYC, Intel Xeon).", "r²SCAN+rVV10 single point of a slab in our DFT code, 2 runs (221 atoms): 584 to 890 s each on 60 vCPUs (Intel Xeon).", "r²SCAN+rVV10 single point of a slab in our DFT code, 3 runs (96 to 125 atoms): 97 to 180 s each on 16 vCPUs (AMD EPYC)."]}